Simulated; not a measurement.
{"formula": "Sc7GaI12", "space_group": "R-3", "property": "orbital make-up of the electronic states", "method": {"name": "r²SCAN+rVV10, with Löwdin's projections of the states", "program": "our DFT code", "known_error": "In our tests on 61 crystals, our DFT code and VASP agreed within 0.05 eV on a centre and 1 point on a share nine times in ten, but another choice of orbitals often changes a share by 10 to 60% of itself, and typically moves a centre by 0.1 eV, or by 0.3 for an early metal's d and 0.7 for a metal's p."}, "notes": ["Our DFT code projects the states on free atoms' orbitals, made orthogonal by Löwdin's method, and our own script averages over energy, so counts and shares are approximate.", "A shell's centre is the mean energy of the middle 80% of its filled states, over all its element's atoms, and its marks are the means around their 10% and 90% points. Its count includes its share of the bonds, so a formally empty shell has one too.", "Energies are from the valence-band top, and states are counted down to −17 eV. A shell may have gaps between its marks, so its centre is a mean and needn't be a level. Weight in a distant band can pull a mark far out, and the centre too.", "The shares of the highest filled and the lowest empty state are means over any states that are degenerate with them. Those within 0.3 eV can differ, since a flatter band nearby can outweigh that state.", "The rest of the states lies in shells that aren't named, such as most elements' outer s, or in no orbital, as between the atoms. Most metals' empty p shells aren't projected on, so their neighbours' counts and shares take in part of that weight.", "The d shell of Sc is wide enough to take in part of the neighbours' states, so its weight in the filled states can be too high.", "These states are calculated without spin–orbit coupling, which would split I 5p.", "The remaining notes are on the crystal's structure and ground state.", "Without a U, the gap in r²SCAN+rVV10 of a compound with moments on an open d shell can be several times too narrow.", "r²SCAN+rVV10 can choose the wrong magnetic order, or give one to a crystal that really has none."], "caution": "The crystal's structure or ground state is in some doubt; see the notes after the results.", "structure": {"cell": {"a": 14.91, "c": 10.051}, "sites": [["Sc", "3a", 0, 0, 0], ["Sc", "18f", 0.0459, 0.1611, 0.3523], ["Ga", "3b", 0, 0, 0.5], ["I", "18f", 0.0223, 0.5866, 0.1628], ["I", "18f", 0.0522, 0.1817, 0.8343]], "relaxed_in": "r²SCAN+rVV10", "starting_structure": "a guess, made by putting other elements into another crystal's structure, and relaxing or resizing it with learned potentials"}, "values": {"filled_shells": {"Sc 3d": {"electrons_per_atom": 1.8, "centre_eV": -2.61, "lower_mark_eV": null, "upper_mark_eV": -0.2}, "Ga 4s": {"electrons_per_atom": 1.3, "centre_eV": -6.62, "lower_mark_eV": -7.1, "upper_mark_eV": -4.8}, "Ga 4p": {"electrons_per_atom": 2.9, "centre_eV": -1.74, "lower_mark_eV": -4.9, "upper_mark_eV": -1.3}, "I 5p": {"electrons_per_atom": 5.3, "centre_eV": -4.35, "lower_mark_eV": -5.7, "upper_mark_eV": -3.1}}, "shares_within_0.3_eV_of_the_valence_band_top_percent": {"Sc 3d": 89, "I 5p": 6, "the rest": 5}, "shares_within_0.3_eV_of_the_conduction_band_bottom_percent": {"Sc 3d": 90, "I 5p": 4, "the rest": 5}, "shares_of_the_highest_filled_state_percent": {"Sc 3d": 86, "I 5p": 9, "the rest": 4}, "shares_of_the_lowest_empty_state_percent": {"Sc 3d": 90, "I 5p": 4, "the rest": 6}}, "ground_state": {"method": "r²SCAN+rVV10", "program": "our DFT code", "energy_above_hull_meV_per_atom": 0, "magnetic_order": "antiferromagnetic", "kind_of_order_is_decided_in_this_method": false}, "notes_on_the_results": {"notes": ["Part of Sc 3d lies far down, among the s bands, which pull its lower mark down to −7.3 eV, so that isn't given as a value.", "The remaining notes are on the crystal's structure and ground state.", "The magnetic order is undecided, since the lowest states are too close to rank with confidence.", "The ground state's band edges weren't searched for again with spin–orbit coupling, so its gap with that may be too wide."]}, "run_times": {"this_property": ["Our DFT code, r²SCAN+rVV10 single point with density of states (40 atoms, 48 k-points, 168-point k-mesh for the density of states, spin-polarised): 21 min on 16 vCPUs (AMD EPYC)."]}}